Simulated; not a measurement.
{"formula": "Ac3WO6Cl3", "space_group": "P6_3/m", "property": "Bader charges", "method": {"name": "r²SCAN, with Bader's analysis of the density", "program": "our DFT code", "known_error": "In our tests on over 100 crystals, our DFT code's and VASP's mean charges of an element differed by 0.01 e in the median, and by about 0.3 e at most, in perchlorates, where our DFT code's match a calculation with all the electrons."}, "notes": ["A Bader charge is not an oxidation state: in a salt it's usually smaller, and in an alloy it also counts how the atoms share the space.", "Our own script averages the atoms' charges, and gives any maximum of the density on a bond between two like atoms of a non-metal or metalloid to those atoms.", "The values leave out spin–orbit coupling.", "The remaining notes are on the crystal's structure and ground state.", "In a wide-gap oxide of Ti, V, Nb, Ta, Mo or W, the gap in r²SCAN is typically 0 to 15% below the measured edge of absorption, by our tests."], "values": {"mean_charges_e": {"Ac": 2.33, "W": 3.06, "O": -1.28, "Cl": -0.78}, "mean_basin_volumes_Å3": {"Ac": 20.7, "W": 9.2, "O": 12.7, "Cl": 26.4}}, "structure": {"cell": {"a": 9.692, "c": 5.582}, "sites": [["Ac", "6h", 0.4049, 0.09, 0.25], ["W", "2c", "1/3", "2/3", 0.25], ["O", "12i", 0.1674, 0.5295, 0.0279], ["Cl", "6h", 0.0472, 0.8057, 0.25]], "relaxed_in": "r²SCAN", "starting_structure": "a guess, made by putting other elements into another crystal's structure, and relaxing or resizing it with learned potentials"}, "ground_state": {"method": "r²SCAN", "program": "our DFT code", "energy_above_hull_meV_per_atom": 0, "magnetic_order": "none"}, "run_times": {"this_property": ["Our DFT code, r²SCAN single point with Bader charges (26 atoms, 112 k-points): 32 s on 16 vCPUs (Intel Xeon)."]}}